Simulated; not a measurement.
{"formula": "Cs2CaNb6Cl18", "space_group": "R-3", "property": "Bader charges", "method": {"name": "r²SCAN+rVV10, with Bader's analysis of the density", "program": "our DFT code", "known_error": "In our tests on over 100 crystals, our DFT code's and VASP's mean charges of an element differed by 0.01 e in the median, and by about 0.3 e at most, in perchlorates, where our DFT code's match a calculation with all the electrons."}, "notes": ["Sites are numbered by element in the order of the structure's list, and are given only where an element's atoms differ by 0.05 e or more.", "A Bader charge is not an oxidation state: in a salt it's usually smaller, and in an alloy it also counts how the atoms share the space.", "Our own script averages the atoms' charges, and gives any maximum of the density on a bond between two like atoms of a non-metal or metalloid to those atoms.", "The remaining notes are on the crystal's structure and ground state.", "The gap of a halide in r²SCAN+rVV10 is typically 25 to 35% too narrow, by our tests."], "structure": {"cell": {"a": 9.372, "c": 25.891}, "sites": [["Cs", "6c", 0, 0, 0.2766], ["Ca", "3a", 0, 0, 0], ["Nb", "18f", 0.0393, 0.1965, 0.5459], ["Cl", "18f", 0.0255, 0.2506, 0.9385], ["Cl", "18f", 0.0459, 0.2321, 0.3914], ["Cl", "18f", 0.0546, 0.2508, 0.1661]], "relaxed_in": "r²SCAN+rVV10", "starting_structure": "a guess, made by putting other elements into another crystal's structure, and relaxing or resizing it with learned potentials"}, "values": {"mean_charges_e": {"Cs": 0.88, "Ca": 1.62, "Nb": 1.39, "Cl": -0.65}, "charges_of_unlike_sites_e": {"Cl1": -0.73, "Cl2": -0.62, "Cl3": -0.6}, "mean_basin_volumes_Å3": {"Cs": 34.6, "Ca": 13.4, "Nb": 13.8, "Cl": 27.3}}, "ground_state": {"method": "r²SCAN+rVV10", "program": "our DFT code", "energy_above_hull_meV_per_atom": 0, "magnetic_order": "none"}, "run_times": {"this_property": ["Our DFT code, r²SCAN+rVV10 single point with Bader charges (27 atoms, 4×4×4 k-mesh): 30 s on 16 vCPUs (Intel Xeon)."]}}